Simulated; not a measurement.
{"formula": "Hf2NiAg3", "space_group": "P4mm", "property": "Bader charges", "method": {"name": "r²SCAN, with Bader's analysis of the density", "program": "our DFT code", "known_error": "In our tests on over 100 crystals, our DFT code's and VASP's mean charges of an element differed by 0.01 e in the median, and by about 0.3 e at most, in perchlorates, where our DFT code's match a calculation with all the electrons."}, "notes": ["Sites are numbered by element in the order of the structure's list, and are given only where an element's atoms differ by 0.05 e or more.", "A Bader charge is not an oxidation state: in a salt it's usually smaller, and in an alloy it also counts how the atoms share the space.", "Our own script averages the atoms' charges, and gives any maximum of the density on a bond between two like atoms of a non-metal or metalloid to those atoms.", "Electrons between the atoms, as in an electride, count as an atom's unless the density has a maximum there.", "The values leave out spin–orbit coupling.", "The remaining notes are on the crystal's structure and ground state.", "r²SCAN can give a metal moments that are too large, or that the real one lacks, and can choose the wrong order."], "caution": "The crystal's structure or ground state is in some doubt; see the notes after the results.", "values": {"mean_charges_e": {"Hf": 1.57, "Ni": -0.83, "Ag": -0.77}, "charges_of_unlike_sites_e": {"Hf1": 1.53, "Hf2": 1.61, "Ag1": -0.69, "Ag2": -0.86, "Ag3": -0.76}, "mean_basin_volumes_Å3": {"Hf": 14.4, "Ni": 16.2, "Ag": 19.5}}, "structure": {"cell": {"a": 3.425, "c": 8.827}, "sites": [["Hf", "1a", 0, 0, 0], ["Hf", "1b", 0.5, 0.5, 0.4733], ["Ni", "1a", 0, 0, 0.3332], ["Ag", "1a", 0, 0, 0.6558], ["Ag", "1b", 0.5, 0.5, 0.1692], ["Ag", "1b", 0.5, 0.5, 0.8205]], "relaxed_in": "r²SCAN", "starting_structure": "a guess, made by putting other elements into a known structure and scaling its cell"}, "ground_state": {"method": "r²SCAN", "program": "our DFT code", "energy_above_hull_meV_per_atom": 107, "magnetic_order": "antiferromagnetic", "kind_of_order_is_decided_in_this_method": false}, "notes_on_the_results": {"notes": ["The remaining notes are on the crystal's structure and ground state.", "The magnetic order is undecided, since the lowest states are too close to rank with confidence."]}, "run_times": {"this_property": ["Our DFT code, r²SCAN single point with Bader charges (12 atoms, 400 k-points, spin-polarised): 81 s on 16 vCPUs (AMD EPYC)."]}}